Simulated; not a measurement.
{"material": "P2₁/m In₆S₇(001) on Fddd RuAl₂(001)", "family": "junctions of semiconductors and insulators", "design": {"substrate": "RuAl2", "film": "In6S7", "fit": 1}, "method": "One abrupt interface between two stoichiometric slabs in vacuum, at 0 K, with the film strained to the substrate. Indices are on the axes of each space group's standard setting. Each crystal was relaxed beforehand in r²SCAN+rVV10 in VASP. The learned potential PET-MAD ranked its faces and endings, and with D3 chose the arrangement, and but for magnetic metals and some other magnets set the film's thinning and inner displacements and each slab's far face, which DFT holds as they are. r²SCAN+rVV10 in our DFT code (PAW, 480 eV, dipole correction) relaxed up to 6 Å on each side of the interface, and the same atoms of each slab alone, for up to three pairs of endings. The values are those of the pair with the highest work of separation less the cost of its two cuts, which is the potential's less what the bare slabs gain in DFT. Band edges are those of the unstrained bulk crystals in HSE06, plus any spin–orbit shift from r²SCAN in VASP, lined up by the atoms' potentials in each slab's middle, and followed to the interface along any field there.", "check_against_measurements": {"summary": "The valence offsets were compared with published measurements on 103 pairs, whatever face was measured, and the conduction offsets on 40, many of them derived from measured gaps. They were 0.91 and 0.93 eV off (root mean square). Half of the valence offsets were within 0.38 eV, but 19 missed by over 1 eV, and the worst by 3.9 eV. Sorted afterwards, those with a face that is said to be made neutral by a partly filled plane, or with a warning of a field, did no better than predicting no change, and those with a gap of over 6 eV were about 1.2 eV off. The work and the dipole are unchecked. About a fifth of the library was added after this comparison: most of its magnets, ordered alloys and semimetals, every crystal of over 24 atoms, and those with Pr, Nd or a noble gas.", "properties": {"valence offset": {"bar": "missed, with a mean error in a change of 0.92 eV, against a bar of 0.35 and 1.76 for predicting no change", "least_change_taken_as_resolved": "0.95 eV"}, "conduction offset": {"bar": "missed, with a mean error in a change of 0.70 eV, against a bar of 0.35 and 1.42 for predicting no change", "least_change_taken_as_resolved": "0.95 eV"}}}, "warnings": ["Only those faces of In₆S₇ that have small cells were tried, so it may have one of lower energy.", "Nothing tests how far the two crystals would react in time, or whether this interface could be grown. Other faces, endings or oxygen contents can give very different values."], "caution": "Some of these results are doubtful; see the notes after them.", "substrate": {"formula": "RuAl2", "space_group": "Fddd", "lattice_lengths_A": [4.699, 7.963, 8.772], "face": "(001)", "cells_in_the_ending": 1, "outer_planes_before_relaxing": "RuAl₂, RuAl₂ at 2.2 Å", "on_the_relaxed_bare_face": "each element's outermost atom lies at a depth of 0.0 Å for Al and 0.1 Å for Ru", "hse06_gap_eV": 0.59, "r2scan_rvv10_gap_without_spin_orbit_coupling_eV": 0.18, "spin_orbit_coupling_included": true, "bare_ionisation_energy_eV": 4.3, "bare_electron_affinity_eV": 3.71}, "film": {"formula": "In6S7", "space_group": "P2_1/m", "lattice_lengths_A": [9.13, 3.886, 17.212], "face": "(001)", "cells_in_the_ending": 1, "outer_planes_before_relaxing": "S, In at 0.9 Å, S at 1.6 Å, In at 2.1 Å (the cut goes through a plane of S₂, and leaves it partly filled, with S)", "on_the_relaxed_bare_face": "each element's outermost atom lies at a depth of 0.0 Å for S and 1.0 Å for In", "note": "The lattice lengths are the unstrained crystal's, and the bare levels the strained film's.", "hse06_gap_eV": 0.71, "r2scan_rvv10_gap_without_spin_orbit_coupling_eV": 0.34, "spin_orbit_coupling_included": true, "bare_ionisation_energy_eV": 5.47, "bare_electron_affinity_eV": 4.77}, "fit": "2 cells of In₆S₇(001) on 4 of RuAl₂(001), with [010] along [010], in 74.8 Å² and 236 atoms; the film is strained by +2.9% and +2.5% in the plane and −2.5% along its normal", "values": {"valence_offset_eV": -0.78, "conduction_offset_eV": -0.67, "work_of_separation_J_per_m2": 1.25, "shortest_distance_across_A": 2.25, "interface_dipole_eV": 0.39, "alignment": "a broken gap (type III), with the lower conduction edge in In₆S₇ and the higher valence edge in RuAl₂"}, "standard_errors": {"valence_offset_eV": 0.2, "conduction_offset_eV": 0.2, "interface_dipole_eV": 0.2}, "definitions": {"valence_offset_eV": "The film's valence edge less the substrate's.", "conduction_offset_eV": "The film's conduction edge less the substrate's.", "work_of_separation_J_per_m2": "The energy to part the interface into two relaxed slabs, with the film still strained.", "shortest_distance_across_A": "The shortest distance between an atom of the substrate and one of the film.", "interface_dipole_eV": "How far joining raises the film's levels against the substrate's, from where a common vacuum level puts them.", "standard_errors": "Rough allowances for tied endings, a field in a slab, charge in r²SCAN's bands or a semimetal's gap on the k-mesh. They aren't statistical, and leave out the method's own error."}, "search": ["the learned potential PET-MAD, with D3's dispersion, relaxed 32 placings, and has a work of separation of 1.21 J/m² for this one", "RuAl₂ ends, before relaxing and in one cell of its face, in RuAl₂, RuAl₂ at 2.2 Å", "In₆S₇ ends, before relaxing and in one cell of its face, in S, In at 0.9 Å, S at 1.6 Å, In at 2.1 Å (the cut goes through a plane of S₂, and leaves it partly filled, with S)"], "other_endings": [], "bonding": "shortest distance across 2.25 Å (S–Al, the film's atom first); contacts within 1.17 times their covalent radii and 0.7 Å of both atoms' shortest: S–Al 5.3 per nm² at 2.25–2.43 Å, S–Ru 4.0 per nm² at 2.41–2.72 Å, In–Ru 2.7 per nm² at 2.53–2.69 Å", "structure": {"cell_A": [[6.857, 4.047, 0.0], [-4.777, 8.094, 0.0], [0.0, 0.0, 71.68]], "symbols": "Ru Al Al Ru Al Al Ru Al Al Ru Al Al Ru Al Al Ru Al Al Ru Al Al Ru Al Al Ru Al Al Ru Al Al Ru Al Al Ru Al Al Ru Al Al Ru Al Al Ru Al Al Ru Al Al Ru Al Al Ru Al Al Ru Al Al Ru Al Al Ru Al Al Ru Al Al Ru Al Al Ru Al Al Ru Al Al Ru Al Al Ru Al Al Ru Al Al Ru Al Al Ru Al Al Ru Al Al Ru Al Al Ru Al Al Ru Al Al Ru Al Al Ru Al Al Ru Al Al Ru Al Al Ru Al Al Ru Al Al Ru Al Al Ru Al Al Ru Al Al Ru Al Al S In S In S In S In S In S S In In S S In S In S In S In S In S S In S In S In S In S In S S In In S S In S In S In S In S In S S In S In S In S In S In S S In In S S In S In S In S In S In S S In S In S In S In S In S S In In S S In S In S In S In S In S", "substrate_atoms": 132, "positions_from_the_learned_potential_A": [[-1.27, 6.07, 7.69], [1.1, 4.7, 7.49], [0.98, 7.43, 7.49], [4.47, 8.09, 9.83], [-0.13, 5.37, 9.76], [2.2, 6.77, 9.75], [-0.08, 4.04, 11.99], [-0.1, 6.76, 11.96], [2.18, 5.38, 11.96], [1.04, 6.07, 14.15], [3.3, 7.4, 14.15], [-1.22, 4.74, 14.15], [-1.27, 6.07, 16.34], [1.09, 4.74, 16.34], [0.99, 7.4, 16.34], [-2.39, 4.05, 18.54], [-0.13, 5.38, 18.54], [2.21, 6.76, 18.54], [-0.08, 4.05, 20.73], [-0.1, 6.76, 20.73], [2.18, 5.38, 20.73], [1.04, 6.07, 22.92], [3.3, 7.4, 22.92], [-1.22, 4.74, 22.92], [-1.26, 6.08, 25.1], [1.1, 4.74, 25.1], [0.99, 7.41, 25.14], [-2.37, 4.06, 27.25], [-0.11, 5.43, 27.28], [2.25, 6.77, 27.33], [-0.03, 4.06, 29.36], [0.07, 6.79, 29.6], [2.29, 5.32, 29.54], [0.96, 10.11, 7.69], [3.33, 8.75, 7.49], [-3.65, 7.43, 7.49], [-0.16, 8.09, 9.83], [2.11, 9.42, 9.76], [-2.42, 6.77, 9.75], [2.16, 8.09, 11.99], [2.14, 10.8, 11.96], [-2.45, 5.38, 11.96], [3.27, 10.12, 14.15], [-1.33, 7.4, 14.15], [1.02, 8.79, 14.15], [0.96, 10.12, 16.34], [3.33, 8.79, 16.34], [-3.64, 7.4, 16.34], [-0.15, 8.09, 18.54], [2.1, 9.43, 18.54], [-2.41, 6.76, 18.54], [2.16, 8.09, 20.73], [2.13, 10.81, 20.73], [-2.44, 5.38, 20.73], [3.27, 10.12, 22.92], [-1.33, 7.4, 22.92], [1.02, 8.79, 22.92], [0.96, 10.11, 25.1], [3.33, 8.79, 25.11], [-3.63, 7.4, 25.11], [-0.14, 8.1, 27.35], [2.13, 9.44, 27.32], [-2.42, 6.78, 27.32], [2.27, 8.09, 29.5], [1.88, 10.94, 29.48], [-2.17, 5.29, 29.44], [1.12, 2.02, 7.69], [-1.29, 8.75, 7.49], [3.36, 3.39, 7.49], [2.08, 12.14, 9.83], [-2.52, 9.42, 9.76], [4.59, 2.72, 9.75], [-2.47, 8.09, 11.99], [2.29, 2.71, 11.96], [-0.21, 9.43, 11.96], [3.43, 2.02, 14.15], [5.69, 3.36, 14.15], [1.17, 0.69, 14.15], [1.12, 2.02, 16.34], [-1.29, 8.79, 16.34], [3.37, 3.36, 16.34], [0.0, 0.0, 18.54], [2.26, 1.33, 18.54], [4.6, 2.72, 18.54], [-2.47, 8.09, 20.73], [2.29, 2.72, 20.73], [-0.21, 9.43, 20.73], [3.43, 2.02, 22.92], [5.69, 3.36, 22.92], [1.17, 0.69, 22.92], [1.12, 2.02, 25.08], [-1.29, 8.79, 25.14], [3.37, 3.35, 25.1], [-4.76, 8.08, 27.25], [2.23, 1.34, 27.35], [-0.19, 10.78, 27.29], [-2.54, 8.05, 29.49], [2.25, 2.76, 29.57], [-0.24, 9.47, 29.62], [3.35, 6.07, 7.69], [5.72, 4.7, 7.49], [-1.26, 3.39, 7.49], [2.23, 4.04, 9.83], [4.49, 5.37, 9.76], [-0.04, 2.72, 9.75], [4.54, 4.04, 11.99], [4.52, 6.76, 11.96], [-0.06, 1.33, 11.96], [5.66, 6.07, 14.15], [1.06, 3.36, 14.15], [3.41, 4.74, 14.15], [3.35, 6.07, 16.34], [5.72, 4.74, 16.34], [-1.25, 3.36, 16.34], [2.23, 4.05, 18.54], [4.49, 5.38, 18.54], [-0.02, 2.72, 18.54], [4.55, 4.05, 20.73], [4.52, 6.76, 20.73], [-0.05, 1.33, 20.73], [5.66, 6.07, 22.92], [1.06, 3.36, 22.92], [3.41, 4.74, 22.92], [3.35, 6.08, 25.09], [5.73, 4.74, 25.1], [-1.25, 3.36, 25.1], [2.22, 4.05, 27.24], [4.49, 5.38, 27.27], [-0.02, 2.7, 27.26], [4.51, 4.04, 29.33], [4.54, 6.71, 29.51], [-0.04, 1.35, 29.54], [0.72, 10.02, 64.19], [3.07, 2.13, 63.18], [3.9, 4.63, 62.93], [1.44, 8.8, 62.08], [-0.94, 8.92, 61.1], [2.85, 6.42, 61.48], [1.51, 4.78, 60.03], [4.51, 3.57, 59.6], [1.78, 8.26, 58.65], [0.79, 6.0, 57.86], [-1.47, 9.81, 57.61], [3.35, 5.55, 56.68], [0.98, 9.53, 56.61], [2.51, 3.11, 55.64], [0.17, 7.12, 55.58], [0.19, 10.94, 54.64], [2.69, 6.64, 54.4], [1.72, 4.39, 53.6], [-1.19, 9.36, 52.46], [1.91, 8.01, 52.37], [0.62, 6.27, 50.97], [4.39, 3.8, 50.84], [1.94, 4.02, 49.96], [-0.46, 8.11, 49.43], [0.37, 10.62, 48.69], [2.71, 6.66, 48.01], [2.65, 2.83, 47.82], [0.21, 6.98, 47.15], [1.04, 9.48, 46.42], [3.41, 5.49, 45.86], [0.96, 5.71, 45.0], [4.74, 3.22, 44.87], [-1.33, 9.59, 43.47], [1.76, 8.24, 43.38], [3.64, 5.11, 42.24], [2.65, 2.85, 41.44], [0.38, 6.66, 41.2], [0.43, 10.5, 40.27], [2.83, 6.38, 40.2], [-0.4, 8.06, 39.23], [2.03, 3.97, 39.17], [2.05, 7.79, 38.23], [4.55, 3.49, 37.98], [-1.2, 9.34, 37.19], [0.7, 6.18, 36.06], [3.79, 4.84, 35.96], [2.5, 3.18, 34.54], [1.43, 8.68, 34.15], [-1.1, 8.86, 33.81], [1.49, 5.13, 33.26], [2.36, 7.33, 32.04], [-0.98, 8.12, 31.31], [-2.71, 8.0, 64.19], [6.5, 4.15, 63.18], [0.47, 2.6, 62.93], [-1.99, 6.78, 62.08], [2.49, 10.94, 61.1], [-0.58, 4.4, 61.48], [4.93, 6.8, 60.03], [1.08, 1.54, 59.6], [-1.65, 6.23, 58.65], [4.22, 8.03, 57.86], [1.95, 11.83, 57.61], [-0.08, 3.53, 56.68], [-2.45, 7.51, 56.61], [5.94, 5.13, 55.64], [3.6, 9.14, 55.58], [-3.24, 8.92, 54.64], [-0.74, 4.62, 54.4], [5.14, 6.42, 53.6], [2.24, 11.38, 52.46], [-1.52, 5.99, 52.37], [4.05, 8.3, 50.97], [0.96, 1.77, 50.84], [5.37, 6.04, 49.96], [2.97, 10.13, 49.43], [-3.06, 8.6, 48.69], [-0.72, 4.64, 48.01], [6.08, 4.86, 47.82], [3.64, 9.0, 47.15], [-2.39, 7.46, 46.42], [-0.02, 3.46, 45.86], [4.39, 7.73, 45.0], [1.31, 1.2, 44.87], [2.1, 11.61, 43.47], [-1.67, 6.22, 43.38], [0.21, 3.08, 42.24], [6.08, 4.88, 41.44], [3.81, 8.68, 41.2], [-3.0, 8.47, 40.27], [-0.59, 4.36, 40.2], [3.02, 10.08, 39.23], [5.46, 5.99, 39.17], [-1.38, 5.77, 38.23], [1.12, 1.47, 37.98], [2.23, 11.36, 37.19], [4.28, 8.12, 36.18], [0.36, 2.81, 35.92], [5.83, 5.24, 34.47], [-1.95, 6.6, 34.44], [2.49, 10.96, 34.42], [4.77, 7.11, 33.21], [-0.29, 4.14, 31.85], [-3.56, 6.09, 31.01]], "relaxed_positions_A": [[-1.27, 6.07, 7.69], [1.1, 4.7, 7.49], [0.98, 7.43, 7.49], [4.47, 8.09, 9.83], [-0.13, 5.37, 9.76], [2.2, 6.77, 9.75], [-0.08, 4.04, 11.99], [-0.1, 6.76, 11.96], [2.18, 5.38, 11.96], [1.04, 6.07, 14.15], [3.3, 7.4, 14.15], [-1.22, 4.74, 14.15], [-1.27, 6.07, 16.34], [1.09, 4.74, 16.34], [0.99, 7.4, 16.34], [-2.39, 4.05, 18.54], [-0.13, 5.38, 18.54], [2.21, 6.76, 18.54], [-0.08, 4.05, 20.73], [-0.1, 6.76, 20.73], [2.18, 5.38, 20.73], [1.04, 6.07, 22.92], [3.3, 7.4, 22.92], [-1.22, 4.74, 22.92], [-1.27, 6.08, 25.12], [1.09, 4.74, 25.11], [0.99, 7.41, 25.13], [-2.38, 4.06, 27.29], [-0.12, 5.42, 27.3], [2.23, 6.76, 27.34], [-0.02, 4.06, 29.4], [0.08, 6.78, 29.62], [2.27, 5.33, 29.54], [0.96, 10.11, 7.69], [3.33, 8.75, 7.49], [-3.65, 7.43, 7.49], [-0.16, 8.09, 9.83], [2.11, 9.42, 9.76], [-2.42, 6.77, 9.75], [2.16, 8.09, 11.99], [2.14, 10.8, 11.96], [-2.45, 5.38, 11.96], [3.27, 10.12, 14.15], [-1.33, 7.4, 14.15], [1.02, 8.79, 14.15], [0.96, 10.12, 16.34], [3.33, 8.79, 16.34], [-3.64, 7.4, 16.34], [-0.15, 8.09, 18.54], [2.1, 9.43, 18.54], [-2.41, 6.76, 18.54], [2.16, 8.09, 20.73], [2.13, 10.81, 20.73], [-2.44, 5.38, 20.73], [3.27, 10.12, 22.92], [-1.33, 7.4, 22.92], [1.02, 8.79, 22.92], [0.96, 10.11, 25.12], [3.33, 8.79, 25.11], [-3.63, 7.4, 25.11], [-0.14, 8.1, 27.38], [2.12, 9.43, 27.33], [-2.42, 6.78, 27.31], [2.3, 8.07, 29.54], [1.88, 10.93, 29.52], [-2.18, 5.28, 29.46], [1.12, 2.02, 7.69], [-1.29, 8.75, 7.49], [3.36, 3.39, 7.49], [2.08, 12.14, 9.83], [-2.52, 9.42, 9.76], [4.59, 2.72, 9.75], [-2.47, 8.09, 11.99], [2.29, 2.71, 11.96], [-0.21, 9.43, 11.96], [3.43, 2.02, 14.15], [5.69, 3.36, 14.15], [1.17, 0.69, 14.15], [1.12, 2.02, 16.34], [-1.29, 8.79, 16.34], [3.37, 3.36, 16.34], [0.0, 0.0, 18.54], [2.26, 1.33, 18.54], [4.6, 2.72, 18.54], [-2.47, 8.09, 20.73], [2.29, 2.72, 20.73], [-0.21, 9.43, 20.73], [3.43, 2.02, 22.92], [5.69, 3.36, 22.92], [1.17, 0.69, 22.92], [1.12, 2.01, 25.11], [-1.29, 8.79, 25.14], [3.38, 3.35, 25.11], [-4.76, 8.07, 27.29], [2.24, 1.34, 27.36], [-0.19, 10.78, 27.31], [-2.57, 8.05, 29.52], [2.23, 2.77, 29.58], [-0.29, 9.47, 29.63], [3.35, 6.07, 7.69], [5.72, 4.7, 7.49], [-1.26, 3.39, 7.49], [2.23, 4.04, 9.83], [4.49, 5.37, 9.76], [-0.04, 2.72, 9.75], [4.54, 4.04, 11.99], [4.52, 6.76, 11.96], [-0.06, 1.33, 11.96], [5.66, 6.07, 14.15], [1.06, 3.36, 14.15], [3.41, 4.74, 14.15], [3.35, 6.07, 16.34], [5.72, 4.74, 16.34], [-1.25, 3.36, 16.34], [2.23, 4.05, 18.54], [4.49, 5.38, 18.54], [-0.02, 2.72, 18.54], [4.55, 4.05, 20.73], [4.52, 6.76, 20.73], [-0.05, 1.33, 20.73], [5.66, 6.07, 22.92], [1.06, 3.36, 22.92], [3.41, 4.74, 22.92], [3.35, 6.08, 25.11], [5.73, 4.74, 25.11], [-1.25, 3.36, 25.11], [2.22, 4.05, 27.27], [4.49, 5.36, 27.29], [-0.02, 2.7, 27.29], [4.5, 4.04, 29.39], [4.56, 6.72, 29.53], [-0.07, 1.35, 29.57], [0.73, 9.99, 64.27], [3.08, 2.1, 63.26], [3.92, 4.6, 63.01], [1.45, 8.77, 62.16], [-0.93, 8.89, 61.17], [2.86, 6.39, 61.56], [1.52, 4.75, 60.1], [4.52, 3.53, 59.68], [1.79, 8.23, 58.73], [0.81, 5.97, 57.93], [-1.46, 9.78, 57.69], [3.36, 5.52, 56.76], [0.99, 9.5, 56.69], [2.53, 3.08, 55.72], [0.18, 7.09, 55.66], [0.21, 10.91, 54.72], [2.71, 6.61, 54.47], [1.73, 4.36, 53.68], [-1.18, 9.32, 52.53], [1.92, 7.98, 52.45], [0.63, 6.24, 51.05], [4.41, 3.77, 50.92], [1.96, 3.98, 50.04], [-0.45, 8.08, 49.5], [0.38, 10.59, 48.76], [2.72, 6.63, 48.09], [2.66, 2.8, 47.9], [0.22, 6.94, 47.23], [1.06, 9.45, 46.49], [3.42, 5.46, 45.94], [0.98, 5.68, 45.07], [4.75, 3.19, 44.95], [-1.32, 9.56, 43.55], [1.77, 8.21, 43.46], [3.65, 5.08, 42.32], [2.67, 2.82, 41.52], [0.4, 6.63, 41.28], [0.44, 10.47, 40.34], [2.85, 6.35, 40.27], [-0.39, 8.02, 39.31], [2.04, 3.94, 39.24], [2.06, 7.76, 38.31], [4.57, 3.46, 38.06], [-1.19, 9.31, 37.27], [0.68, 6.19, 36.11], [3.8, 4.83, 36.05], [2.5, 3.16, 34.62], [1.47, 8.67, 34.13], [-1.06, 8.88, 33.81], [1.44, 5.1, 33.38], [2.39, 7.18, 32.08], [-1.0, 8.11, 31.35], [-2.7, 7.96, 64.27], [6.51, 4.12, 63.26], [0.49, 2.57, 63.01], [-1.98, 6.75, 62.16], [2.5, 10.91, 61.17], [-0.57, 4.37, 61.56], [4.95, 6.77, 60.1], [1.1, 1.51, 59.68], [-1.64, 6.2, 58.73], [4.24, 8.0, 57.93], [1.97, 11.8, 57.69], [-0.07, 3.5, 56.76], [-2.44, 7.48, 56.69], [5.96, 5.1, 55.72], [3.61, 9.11, 55.66], [-3.22, 8.88, 54.72], [-0.72, 4.58, 54.47], [5.16, 6.38, 53.68], [2.25, 11.35, 52.53], [-1.5, 5.96, 52.45], [4.06, 8.27, 51.05], [0.98, 1.74, 50.92], [5.39, 6.01, 50.04], [2.98, 10.1, 49.5], [-3.04, 8.56, 48.76], [-0.7, 4.61, 48.09], [6.09, 4.82, 47.9], [3.65, 8.97, 47.23], [-2.37, 7.43, 46.49], [-0.0, 3.43, 45.94], [4.4, 7.7, 45.07], [1.32, 1.17, 44.95], [2.11, 11.58, 43.55], [-1.66, 6.19, 43.46], [0.22, 3.05, 42.32], [6.09, 4.85, 41.52], [3.83, 8.65, 41.28], [-2.99, 8.44, 40.34], [-0.58, 4.33, 40.27], [3.04, 10.05, 39.31], [5.47, 5.96, 39.24], [-1.36, 5.74, 38.31], [1.14, 1.44, 38.06], [2.24, 11.33, 37.27], [4.23, 8.19, 36.14], [0.36, 2.78, 36.01], [5.84, 5.19, 34.57], [-1.94, 6.64, 34.49], [2.52, 10.95, 34.05], [4.76, 7.07, 33.29], [-0.35, 4.18, 31.9], [-3.58, 6.05, 31.06]], "largest_force_eV_per_A": 0.058}, "notes_on_the_results": {"warnings": ["The slab of RuAl₂ carries a field, by which its levels are put 0.12 eV lower at the interface than in its middle. The values are less sure for that.", "Alone, the slab of RuAl₂ has states deep in its gap, as a face that isn't fully reconstructed does. Its bare levels, the dipole and the work may therefore be far from a real surface's, and so may the line-up where the crystals hardly bond.", "In₆S₇'s bare levels, and so the dipole, are those of its partly filled plane, and may be far from a real surface's. So may the line-up, where the crystals hardly bond.", "In r²SCAN's narrower gaps the two crystals' bands overlap, so charge that passes between them may make the offsets too small.", "The joined cell has rearranged, moving an atom of In in In₆S₇ by 1.6 Å, and another search could end elsewhere.", "The crystals have begun to react or mix, and the values include that. These atoms have lost at least half of their shortest bonds to their own crystal, and are bonded to the other: 1 S of In₆S₇ (from In to Al) and 1 In of In₆S₇ (from S to Ru)."]}, "run_times": ["structure search with the learned potential PET-MAD and D3 (236 atoms): 390 s on 16 vCPUs (Intel Xeon).", "r²SCAN+rVV10 potentials and edges of a bulk crystal in our DFT code, 2 runs (6 to 26 atoms): 6 to 20 s each on 16 vCPUs (AMD EPYC).", "HSE06 band edges of a bulk crystal in our DFT code (6 atoms): 12 s on 16 vCPUs (Intel Xeon).", "HSE06 band edges of a bulk crystal in our DFT code (26 atoms): 10 s on 60 vCPUs (AMD EPYC).", "r²SCAN+rVV10 relaxation of a slab in our DFT code, 3 runs (104 to 236 atoms): 146 to 1,331 s each on 16 vCPUs (Intel Xeon).", "r²SCAN+rVV10 single point of a slab in our DFT code, 3 runs (104 to 236 atoms): 122 to 559 s each on 16 vCPUs (Intel Xeon)."]}